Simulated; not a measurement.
{"property": "how strain changes a point defect's energies", "host": "germanium", "formula": "Ge", "defect": "an interstitial vanadium", "symbol": "V_i", "method": "Plane-wave PAW DFT, in a supercell of 256 sites with one k-point away from Γ, Gaussian smearing of 0.01 eV and no symmetry, at 0 K and without vibrations, dispersion or spin–orbit coupling. Each charge starts from its own lowest site, structure and spin, which a search of many sites, rebonded shapes and random moves had found in r²SCAN and HSE06, without strain. HSE06 relaxed the atoms to 0.005 eV/Å without strain, and to 0.01 at each strain of the series. DD-r²SCAN and r²SCAN each moved the atoms again, without strain. Each method has its own lattice and elastic constants, and its cutoff's middle is 390 eV in HSE06, 450 eV in DD-r²SCAN and 450 eV in r²SCAN. DD-r²SCAN is a dielectric-dependent global hybrid on r²SCAN, whose 5.8% of exact exchange is the inverse of r²SCAN's optical permittivity. Each relaxed cell was searched for lower electronic states, with an open shell's net spin held. A strained one starts from the unstrained structure and magnetic order, so another form may come lower under strain. Dipoles come from the stress less the perfect supercell's, averaged over the defect's own symmetry. Charged formation energies have Kumagai and Oba's correction, with r²SCAN's static permittivity and its slope in the strain. Their dipoles take the band edge's own slope, in place of the program's estimated offset.", "known_error": "Against measurements, and as a share of their mean size, HSE06 missed the volumes of 12 dopants in Si, Ge, GaAs and diamond by 20% on average, the pressure shifts of 16 levels in Si, Ge, GaAs and InP by 19%, and the traceless dipoles of 6 defects in Si and diamond by 26%, with every clear sign right. Most of those levels' shifts are largely the band's own. No other host was checked, and so no oxide or nitride.", "definitions": "Strain and stress are positive in tension. The conventional cell's a lies along x and its b in the plane of x and y, and tensors are listed as xx, yy, zz, yz, xz and xy. The elastic dipole is minus the formation energy's slope in the strain, with the atoms' chemical potentials fixed. The relaxation volume is that energy's slope in the pressure, where 1 Å³ is 6.24 meV/GPa. It's the crystal's change of volume at a fixed number of sites. An atom's listed neighbours are only its nearest, and may leave out bonds that are over about a tenth longer. A charged defect's values depend on where its electrons go, and have the Fermi level tied to the valence band's top unless they name the conduction band. Where a strain splits either edge, dipoles and slopes take its mean, while the series takes the highest valence state and the lowest conduction one. Germanium's gap and conduction edge are taken at L, as in the real crystal, though a method can put Γ lower. Under biaxial strain the crystal is a film on the named plane with a free face, and under uniaxial stress a bar along the named direction with free sides, both by linear elasticity. Slopes are for the printed orientation under each equivalent plane or direction. The series takes at each sign the one that lowers the energy most, as if the defect could turn. Each charge is oriented and turned by itself, so the difference of two charges' printed slopes needn't be a level's.", "notes": ["In this host relaxation volumes, and the slopes that follow from them, depend on the supercell's size. In r²SCAN a larger supercell changed 9 of 13 tested states' relaxation volumes in this host by 12 to 36%.", "In HSE06 the program doubted the state or energy of the charge +1 (changed_orbitals).", "In HSE06 the search for lower electronic states lowered the charge +1 by 0.25 eV, and the values are for that lower state."], "host_crystal": {"space_group": "Fd-3m", "a_b_c_Å": {"HSE06": [5.686, 5.686, 5.686], "DD-r²SCAN": [5.667, 5.667, 5.667], "r²SCAN": [5.676, 5.676, 5.676]}, "volume_per_atom_Å3": {"HSE06": 22.98, "DD-r²SCAN": 22.75, "r²SCAN": 22.86}, "bulk_modulus_GPa": {"HSE06": 72, "DD-r²SCAN": 74, "r²SCAN": 72}, "elastic_constants_in_HSE06_GPa": {"C11": 128, "C12": 44, "C44": 68}, "band_gap_eV": {"HSE06": 0.74, "DD-r²SCAN": 0.67, "r²SCAN": 0.43}, "gap_under_pressure_meV_per_GPa": {"HSE06": 50.6, "DD-r²SCAN": 48.3, "r²SCAN": 46.5}, "dipole_to_add_per_unit_charge_for_the_conduction_band_in_HSE06_eV": [3.7, 3.7, 3.7, 0.0, 0.0, 0.0]}, "states": [{"charge": 2, "net_spin_μB": 3, "structure_in_HSE06": {"point_group_within_0.04_Å": "-43m", "in_words": "One V lies between the sites, with 4 Ge at 2.60 Å and 6 Ge at 2.88 Å. The largest moments, in μB, are 2.44 on V.", "nearest_atoms_Å": ["V 0.00 0.00 0.00", "Ge -1.50 1.50 1.50", "Ge 1.50 -1.50 1.50", "Ge -1.50 -1.50 -1.50", "Ge 1.50 1.50 -1.50", "Ge -2.88 0.00 0.00", "Ge 0.00 2.88 0.00", "Ge 0.00 -2.88 0.00", "Ge 2.88 0.00 0.00", "Ge 0.00 0.00 2.88", "Ge 0.00 0.00 -2.88"]}, "Bader_charges_and_volumes_in_HSE06": "V +1.01 e and 12.9 Å³", "elastic_dipole_eV": {"HSE06": [6.4, 6.4, 6.4, 0.0, 0.0, 0.0], "DD-r²SCAN": [6.6, 6.6, 6.6, 0.0, 0.0, 0.0], "r²SCAN": [6.5, 6.5, 6.5, 0.0, 0.0, 0.0]}, "relaxation_volume_Å3": {"HSE06": 14.3, "DD-r²SCAN": 14.4, "r²SCAN": 14.4}, "relaxation_volume_with_the_Fermi_level_at_the_conduction_band_Å3": {"HSE06": 30.5, "DD-r²SCAN": 29.9, "r²SCAN": 29.3}, "slopes_of_the_formation_energy": {"meV_per_%_of_biaxial_strain": {"(0 0 1), (0 1 0), (1 0 0)": {"HSE06": -84, "DD-r²SCAN": -87, "r²SCAN": -84}}, "meV_per_%_of_strain_under_uniaxial_stress": {"[1 1 0], [1 -1 0], [1 0 -1], [0 1 1], [1 0 1], [0 1 -1]": {"HSE06": -41, "DD-r²SCAN": -43, "r²SCAN": -41}}}}, {"charge": 1, "net_spin_μB": 4, "structure_in_HSE06": {"point_group_within_0.04_Å": "-42m", "in_words": "One V lies between the sites, with 4 Ge at 2.58 to 2.59 Å and 6 Ge at 2.87 to 2.88 Å. The largest moments, in μB, are 2.88 on V.", "nearest_atoms_Å": ["V 0.00 0.00 0.00", "Ge -1.50 1.48 1.50", "Ge 1.50 -1.48 1.50", "Ge -1.50 -1.48 -1.50", "Ge 1.50 1.48 -1.50", "Ge 0.00 -2.87 0.00", "Ge 0.00 2.87 0.00", "Ge -2.88 0.00 0.00", "Ge 2.88 0.00 0.00", "Ge 0.00 0.00 2.88", "Ge 0.00 0.00 -2.88"]}, "Bader_charges_and_volumes_in_HSE06": "V +0.82 e and 13.4 Å³", "elastic_dipole_eV": {"HSE06": [6.0, 4.6, 6.0, 0.0, 0.0, 0.0], "DD-r²SCAN": [6.1, 4.9, 6.1, 0.0, 0.0, 0.0], "r²SCAN": [6.0, 4.7, 6.0, 0.0, 0.0, 0.0]}, "relaxation_volume_Å3": {"HSE06": 12.3, "DD-r²SCAN": 12.4, "r²SCAN": 12.4}, "relaxation_volume_with_the_Fermi_level_at_the_conduction_band_Å3": {"HSE06": 20.4, "DD-r²SCAN": 20.2, "r²SCAN": 19.9}, "slopes_of_the_formation_energy": {"meV_per_%_of_biaxial_strain": {"(0 0 1), (1 0 0)": {"HSE06": -65, "DD-r²SCAN": -67, "r²SCAN": -66}, "(0 1 0)": {"HSE06": -87, "DD-r²SCAN": -89, "r²SCAN": -87}}, "meV_per_%_of_strain_under_uniaxial_stress": {"[1 1 0], [1 -1 0], [0 1 1], [0 1 -1]": {"HSE06": -32, "DD-r²SCAN": -33, "r²SCAN": -32}, "[1 0 -1], [1 0 1]": {"HSE06": -43, "DD-r²SCAN": -44, "r²SCAN": -42}}}}], "levels": [{"transition": "(+2/+1)", "above_the_valence_band_eV": {"HSE06": 0.33, "DD-r²SCAN": 0.3, "r²SCAN": 0.19}, "growth_of_its_distance_from_the_valence_band_meV_per_GPa": {"HSE06": -13, "DD-r²SCAN": -13, "r²SCAN": -12}, "growth_of_its_distance_from_the_conduction_band_meV_per_GPa": {"HSE06": 63, "DD-r²SCAN": 61, "r²SCAN": 59}}], "agreement_of_the_methods": "Each of the defect's volumes and slopes has 3 methods. Of the 12 that aren't close to zero, they agree on every sign, and their range is a median 3% of the largest size. They agree on the order of the charges' volumes.", "series_in_HSE06": {"hydrostatic_pressure": {"volume_change_%": [-1.5, 0.0, 1.5], "pressure_GPa": [1.13, 0.0, -1.04], "band_gap_eV": [0.796, 0.74, 0.686], "charge_+2": {"change_in_formation_energy_meV": [96, 0, -92], "the_same_at_the_conduction_band_meV": [208, 0, -201], "mean_distance_from_V_to_its_10_nearest_Ge_Å": [2.754, 2.766, 2.78]}, "charge_+1": {"change_in_formation_energy_meV": [84, 0, -80], "the_same_at_the_conduction_band_meV": [140, 0, -135], "mean_distance_from_V_to_its_10_nearest_Ge_Å": [2.747, 2.76, 2.773]}, "(+2/+1)_above_the_valence_band_eV": [0.322, 0.335, 0.346]}, "biaxial_strain_on_(0 0 1)_unless_another_is_named": {"strain_%": [-2.0, -1.0, 0.0, 1.0, 2.0], "stress_GPa": [-3.05, -1.47, 0.0, 1.36, 2.62], "volume_change_per_unit_strain": 1.3, "band_gap_eV": [0.715, 0.735, 0.74, 0.598, 0.45], "rise_of_the_valence_top_beyond_its_mean_slope_meV": [101, 48, 0, 91, 179], "what_spin–orbit_coupling_would_add_to_that_rise_meV": [1, 0, 0, -35, -54], "charge_+2": {"change_in_formation_energy_meV": [370, 180, 0, 101, 198], "the_same_at_the_conduction_band_meV": [319, 169, 0, -184, -383], "mean_distance_from_V_to_its_10_nearest_Ge_Å": [2.744, 2.755, 2.766, 2.778, 2.789]}, "charge_+1": {"plane": ["(0 0 1)", "(0 0 1)", null, "(0 1 0)", "(0 1 0)"], "change_in_formation_energy_meV": [209, 106, 0, 6, 11], "the_same_at_the_conduction_band_meV": [184, 101, 0, -137, -279], "mean_distance_from_V_to_its_10_nearest_Ge_Å": [2.738, 2.749, 2.76, 2.771, 2.782]}, "(+2/+1)_above_the_valence_band_eV": [0.173, 0.262, 0.335, 0.24, 0.148]}, "uniaxial_stress_along_[1 1 0]_unless_another_is_named": {"strain_%": [-1.0, 0.0, 1.0], "stress_GPa": [-1.42, 0.0, 1.35], "volume_change_per_unit_strain": 0.64, "band_gap_eV": [0.639, 0.74, 0.616], "rise_of_the_valence_top_beyond_its_mean_slope_meV": [68, 0, 44], "what_spin–orbit_coupling_would_add_to_that_rise_meV": [-27, 0, -12], "charge_+2": {"change_in_formation_energy_meV": [176, 0, 47], "the_same_at_the_conduction_band_meV": [-27, 0, -202], "mean_distance_from_V_to_its_10_nearest_Ge_Å": [2.761, 2.766, 2.772]}, "charge_+1": {"direction": ["[1 1 0]", null, "[1 0 -1]"], "change_in_formation_energy_meV": [96, 0, 1], "the_same_at_the_conduction_band_meV": [-5, 0, -123], "mean_distance_from_V_to_its_10_nearest_Ge_Å": [2.755, 2.76, 2.766]}, "(+2/+1)_above_the_valence_band_eV": [0.255, 0.335, 0.289]}}, "run_times": ["HSE06 relaxation and search for lower states of the perfect supercell, in the DFT code (256 atoms): 84 s on one H200.", "HSE06 relaxation and search for lower states, in the DFT code, 2 runs (257 atoms): 117 to 322 s each on one H100.", "HSE06 relaxations and searches for lower states under strain of the perfect supercell, in the DFT code, 5 runs (256 atoms): 146 to 286 s each on one H200.", "HSE06 relaxations and searches for lower states under strain, in the DFT code, 2 runs (257 atoms): 734 to 2,577 s each on one H100.", "DD-r²SCAN relaxation and search for lower states of the perfect supercell, in the DFT code (256 atoms): 108 s on one H200.", "DD-r²SCAN relaxation and search for lower states, in the DFT code, 2 runs (257 atoms): 120 to 227 s each on one H100.", "r²SCAN relaxation and search for lower states of the perfect supercell, in the DFT code (256 atoms): 252 s on 32 vCPUs (AMD EPYC).", "r²SCAN relaxation and search for lower states, in the DFT code, 2 runs (257 atoms): 862 to 2,364 s each on 32 vCPUs (AMD EPYC 9755)."]}